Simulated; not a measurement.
{"material": "amorphous Ge₃₈Se₆₂", "family": "chalcogenide glasses", "design": {"Ge": 38, "As": 0, "Sb": 0, "Si": 0, "Ga": 0, "chalcogens": {"Se": 100}}, "nominal_atomic_percent": {"Ge": 38, "Se": 62.0}, "method": "One small cell of this glass, which a learned potential quenched from the melt. r²SCAN-D3 in the DFT code relaxed the atoms without spin, in a cell whose volume the potential had set, and HSE06 was run on the result. A gap lies between a cell's highest filled and lowest empty levels at Γ. The gap without tail states leaves about four orbitals per hundred atoms out of each band. The formation energy is from the elements' crystals, with no correction. The quench is many orders of magnitude faster than any real melt's, and the glass has no hydrogen or pores, so a deposited film may be denser or lighter. This composition may crystallise or unmix when it is really melted. In tests r²SCAN-D3 lowered the potential's resting cells by 20 to 75 meV/atom, so the potential's structures are approximate.", "check_against_measurements": "None of these values has been checked against measurements.", "atoms_in_the_cell": {"Ge": 30, "Se": 49}, "shows_crystalline_order": false, "formation_energy_ev_per_atom": -0.191, "r2scan_gap_ev": 1.086, "r2scan_gap_without_tail_states_ev": 1.726, "hse06_gap_ev": 1.516, "hse06_gap_without_tail_states_ev": 2.205, "relaxation": {"converged": true, "steps": 11, "energy_change_ev": -1.842, "largest_force_left_ev_per_angstrom": 0.052}, "structure_from_the_learned_potential": {"cubic_cell_side_angstrom": 13.29, "positions_angstrom": {"Ge": [[5.332, 8.745, 0.866], [11.408, 3.708, 9.499], [1.013, 11.891, 12.29], [11.311, 4.58, 12.992], [5.481, 5.785, 0.055], [6.594, 10.91, 0.405], [4.286, 4.155, 6.697], [1.931, 5.058, 13.288], [9.491, 11.872, 7.853], [12.924, 5.792, 2.144], [9.218, 10.724, 11.394], [6.677, 1.411, 7.389], [7.865, 3.201, 13.226], [12.463, 13.179, 6.352], [4.266, 11.779, 0.746], [6.391, 0.924, 1.368], [4.299, 10.211, 6.802], [3.039, 1.228, 5.616], [10.846, 6.077, 5.413], [5.773, 7.273, 6.897], [13.045, 12.488, 2.741], [1.292, 10.849, 8.637], [0.629, 9.758, 4.623], [11.391, 10.519, 0.266], [1.75, 7.292, 7.484], [0.126, 3.286, 6.05], [8.013, 4.484, 6.984], [1.61, 3.384, 9.908], [7.2, 12.087, 5.757], [9.015, 8.312, 6.697]], "Se": [[11.206, 7.352, 7.346], [1.801, 5.618, 11.037], [7.803, 6.482, 8.269], [1.716, 11.869, 3.922], [9.089, 7.27, 4.419], [0.15, 4.65, 8.178], [7.268, 2.971, 2.225], [7.046, 12.425, 8.236], [6.236, 4.494, 5.348], [7.869, 2.904, 8.74], [10.542, 12.424, 12.373], [0.34, 0.24, 0.647], [10.12, 2.531, 12.883], [5.625, 9.206, 8.419], [9.389, 11.151, 5.532], [4.58, 7.653, 12.17], [11.365, 5.738, 10.962], [7.227, 1.079, 5.103], [3.94, 5.952, 8.234], [4.19, 0.459, 2.103], [13.074, 6.005, 4.507], [7.431, 5.216, 12.092], [6.54, 1.439, 12.337], [6.903, 11.153, 11.333], [12.869, 10.766, 6.82], [12.919, 2.378, 10.92], [3.221, 12.013, 7.836], [9.701, 8.973, 12.92], [2.869, 8.672, 5.626], [4.348, 1.999, 7.812], [11.952, 0.785, 4.184], [6.108, 6.858, 2.103], [0.225, 9.733, 12.86], [2.559, 3.72, 5.089], [1.044, 1.152, 7.24], [10.092, 10.064, 9.272], [0.156, 12.347, 10.097], [3.408, 9.812, 1.8], [1.835, 8.746, 9.514], [11.418, 10.721, 2.628], [5.469, 10.836, 4.82], [10.705, 6.16, 1.39], [10.035, 3.885, 5.834], [3.344, 12.037, 11.861], [10.763, 0.559, 7.899], [7.804, 12.352, 1.896], [1.512, 6.984, 1.333], [3.991, 3.966, 0.475], [0.1, 3.685, 0.945]]}}, "structure_relaxed_by_dft": {"cubic_cell_side_angstrom": 13.29, "positions_angstrom": {"Ge": [[5.518, 8.656, 1.022], [11.697, 3.627, 9.684], [1.121, 11.913, 12.218], [11.101, 4.701, 12.887], [5.376, 5.732, 0.167], [6.677, 10.782, 0.412], [4.001, 4.306, 6.471], [1.798, 5.376, 0.028], [9.826, 11.698, 7.852], [12.696, 5.57, 2.274], [9.442, 10.585, 11.386], [6.168, 1.039, 7.732], [7.878, 3.028, 13.12], [12.49, 0.007, 6.193], [4.381, 11.668, 0.735], [6.585, 0.72, 1.352], [4.417, 10.274, 6.789], [2.955, 1.225, 5.678], [10.506, 6.156, 5.537], [5.753, 7.337, 6.827], [13.099, 12.431, 2.619], [1.304, 11.036, 8.547], [0.782, 9.821, 4.575], [11.608, 10.36, 0.178], [1.534, 7.384, 7.168], [0.032, 3.547, 6.111], [7.756, 4.353, 7.112], [1.946, 3.841, 10.039], [7.452, 12.112, 5.891], [8.834, 8.436, 6.865]], "Se": [[11.069, 7.434, 7.415], [1.764, 6.1, 11.149], [7.545, 6.39, 8.306], [1.786, 11.904, 3.767], [8.826, 7.392, 4.543], [0.292, 4.803, 8.254], [7.457, 2.761, 2.17], [7.521, 12.02, 8.318], [6.104, 4.394, 5.335], [7.553, 2.738, 8.796], [10.709, 12.299, 12.427], [0.307, 0.256, 0.552], [10.126, 2.552, 12.563], [5.356, 9.112, 8.545], [9.625, 11.115, 5.53], [4.747, 7.674, 12.269], [11.297, 5.818, 10.9], [7.001, 1.068, 5.369], [3.743, 6.146, 7.95], [4.349, 0.363, 2.026], [12.713, 6.163, 4.568], [7.264, 5.087, 12.174], [6.705, 1.153, 12.294], [7.108, 10.855, 11.342], [12.919, 10.946, 6.7], [0.127, 2.591, 11.247], [3.29, 12.136, 7.73], [9.979, 8.774, 12.829], [2.902, 8.867, 5.532], [3.953, 2.34, 7.765], [11.919, 0.739, 3.983], [6.074, 6.703, 2.237], [0.497, 9.73, 12.785], [2.308, 3.821, 4.868], [0.926, 1.285, 7.177], [10.559, 9.991, 9.365], [0.357, 12.623, 10.051], [3.656, 9.798, 1.98], [1.366, 8.833, 9.235], [11.568, 10.593, 2.526], [5.802, 10.721, 4.918], [10.45, 5.934, 1.514], [9.856, 3.905, 6.002], [3.435, 12.012, 11.875], [10.822, 0.57, 7.78], [7.949, 12.103, 1.91], [1.2, 7.023, 1.623], [3.728, 4.039, 0.503], [13.242, 3.769, 0.568]]}}, "run_times": ["a learned potential's quench at 0.5 K/ps in LAMMPS, 4 melts to a run, 4 runs (400 atoms): 5,133 to 6,353 s each on 4 vCPUs (AMD EPYC).", "a learned potential's quench of 6 small cells in LAMMPS (79 atoms): 232 s on 4 vCPUs (AMD EPYC).", "r²SCAN-D3 relaxation, 6 runs (79 atoms): 91 to 579 s each on 16 vCPUs (AMD EPYC, Intel Xeon).", "r²SCAN-D3 single point, 6 runs (79 atoms): 8 to 23 s each on 16 vCPUs (AMD EPYC, Intel Xeon).", "HSE06 single point, 6 runs (79 atoms): 25 to 39 s each on 16 vCPUs (AMD EPYC, Intel Xeon)."]}